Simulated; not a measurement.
{"formula": "LiEu2AlSi2", "space_group": "Ibam", "property": "magnetic ground state among collinear orders", "method": {"name": "r²SCAN", "program": "dft", "known_error": "On compounds whose moments are Eu's in our tests, it told rightly whether a magnet has a net moment or is an antiferromagnet in 40 of 65, gave a net moment to 25 of the 51 antiferromagnets, and gave moments to all 6 that have no magnetic order. Its competing phases and elements may have used any of our builds. Put on one zero, their energies agreed within 0.13 meV per atom in nine of ten, but about one magnetic run in fifty ended in another state."}, "notes": ["The moments are spins alone, and a site's is that within a sphere whose radius is about 0.4 of its atom's shortest bond.", "The polarisation is averaged over about 0.1 eV.", "Eu's filled 4f levels lie too high, and can add states of one spin at the Fermi level, so the polarisation may be far too large.", "r²SCAN puts Eu's filled 4f levels too high, which narrows the gap of a compound of divalent Eu or closes it, and its volume can be 5% too small.", "r²SCAN can choose the wrong magnetic order in a metal."], "caution": "Some of these results are doubtful; see the notes after them.", "values": {"magnetic_order": "ferromagnetic", "kind_of_order_is_decided_in_this_method": true, "net_moment_μB_per_formula_unit": 14.03, "magnetisation_T": 1.24, "site_moments_μB": {"Eu": 6.83, "Si": -0.09}, "spin_polarisation_at_fermi_level_percent": 89, "list_of_orders": [{"order": "parallel spins", "energy_meV_per_magnetic_atom": 0}, {"order": "spins opposed in none of the Eu–Eu pairs at 3.88 Å, none at 4.27 Å and all at 5.55 Å", "energy_meV_per_magnetic_atom": 7.2}, {"order": "spins opposed in half of the Eu–Eu pairs at 3.88 Å, all at 4.27 Å and all at 5.55 Å", "energy_meV_per_magnetic_atom": 29}, {"order": "spins opposed in 1/4 of the Eu–Eu pairs at 3.88 Å, half at 4.27 Å and none at 5.55 Å", "energy_meV_per_magnetic_atom": 30}, {"order": "spins opposed in all of the Eu–Eu pairs at 3.88 Å, none at 4.27 Å and none at 5.55 Å", "energy_meV_per_magnetic_atom": 32}]}, "structure": {"cell": {"a": 6.124, "b": 14.123, "c": 6.122}, "sites": [["Li", "4a", 0, 0, 0.25], ["Eu", "8j", 0.2431, 0.1658, 0], ["Al", "4b", 0.5, 0, 0.25], ["Si", "8j", 0.2371, 0.3937, 0]], "relaxed_in": "r²SCAN", "starting_structure": "a guess, made by putting other elements into another crystal's structure, and relaxing or resizing it with learned potentials"}, "ground_state": {"method": "r²SCAN", "program": "dft", "energy_above_hull_meV_per_atom": 0}, "notes_on_the_results": {"notes": ["By their coarse meshes of k-points, the list's energies can be several meV off.", "This is the lowest state found from 11 collinear starts. The list's distances and energies, per Eu, are from rougher runs with fewer k-points, on the structure relaxed from parallel spins. With the full k-points, and relaxed only where that promised a gain, the best other state lies 7.5 meV per Eu higher. The list leaves out further states, from +31 up."]}}